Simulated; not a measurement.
{"formula": "La3Pt3Si7", "space_group": "Amm2", "property": "Bader charges", "method": {"name": "r²SCAN, with Bader's analysis of the density", "program": "our DFT code", "known_error": "In our tests on over 100 crystals, our DFT code's and VASP's mean charges of an element differed by 0.01 e in the median, and by about 0.3 e at most, in perchlorates, where our DFT code's match a calculation with all the electrons."}, "notes": ["Sites are numbered by element in the order of the structure's list, and are given only where an element's atoms differ by 0.05 e or more.", "A Bader charge is not an oxidation state: in a salt it's usually smaller, and in an alloy it also counts how the atoms share the space.", "Our own script averages the atoms' charges, and gives any maximum of the density on a bond between two like atoms of a non-metal or metalloid to those atoms.", "Electrons between the atoms, as in an electride, count as an atom's unless the density has a maximum there.", "The values leave out spin–orbit coupling."], "structure": {"cell": {"a": 4.361, "b": 4.282, "c": 26.655}, "sites": [["La", "2a", 0, 0, 0], ["La", "2a", 0, 0, 0.3693], ["La", "2b", 0.5, 0, 0.6843], ["Pt", "2a", 0, 0, 0.234], ["Pt", "2b", 0.5, 0, 0.5525], ["Pt", "2b", 0.5, 0, 0.8211], ["Si", "2a", 0, 0, 0.1437], ["Si", "2a", 0, 0, 0.5932], ["Si", "2a", 0, 0, 0.7781], ["Si", "2b", 0.5, 0, 0.0944], ["Si", "2b", 0.5, 0, 0.2768], ["Si", "2b", 0.5, 0, 0.4598], ["Si", "2b", 0.5, 0, 0.9128]], "relaxed_in": "r²SCAN", "starting_structure": "a guess, made by putting other elements into another crystal's structure, and relaxing or resizing it with learned potentials"}, "values": {"mean_charges_e": {"La": 1.56, "Pt": -1.91, "Si": 0.15}, "charges_of_unlike_sites_e": {"La1": 1.53, "La2": 1.55, "La3": 1.59, "Pt1": -1.97, "Pt2": -1.87, "Pt3": -1.89, "Si1": -0.19, "Si2": 0.29, "Si3": 0.86, "Si4": 0.34, "Si5": 0.86, "Si6": -0.57, "Si7": -0.53}, "mean_basin_volumes_Å3": {"La": 20.9, "Pt": 24.3, "Si": 16.1}}, "ground_state": {"method": "r²SCAN", "program": "our DFT code", "energy_above_hull_meV_per_atom": 3, "magnetic_order": "none"}, "run_times": {"this_property": ["Our DFT code, r²SCAN single point with Bader charges (13 atoms, 480 k-points): 22 s on 16 vCPUs (AMD EPYC)."]}}